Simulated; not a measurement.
{"formula": "Y15HfO24", "space_group": "C2", "property": "orbital make-up of the electronic states", "method": {"name": "r²SCAN, with Löwdin's projections of the states", "program": "our DFT code", "known_error": "In our tests on 61 crystals, our DFT code and VASP agreed within 0.05 eV on a centre and 1 point on a share nine times in ten, but another choice of orbitals often changes a share by 10 to 60% of itself, and typically moves a centre by 0.1 eV, or by 0.3 for an early metal's d and 0.7 for a metal's p."}, "notes": ["Our DFT code projects the states on free atoms' orbitals, made orthogonal by Löwdin's method, and our own script averages over energy, so counts and shares are approximate.", "A shell's centre is the mean energy of the middle 80% of its filled states, over all its element's atoms, and its marks are the means around their 10% and 90% points. Its count includes its share of the bonds, so a formally empty shell has one too.", "What a shell has below the lowest energy that is counted, as in the 2s bands of N, O and F, is left out, so its count can be short.", "Energies are from the Fermi level, and states are counted down to −12 eV. A shell may have gaps between its marks, so its centre is a mean and needn't be a level. Weight in a distant band can pull a mark far out, and the centre too.", "Densities of states are of both spins, and are converged to about 5%, except beside narrow peaks and in dips. Those at the Fermi level are averaged over about 0.1 eV, so beside a steep edge they take in its tail.", "The rest of the states lies in shells that aren't named, such as most elements' outer s, or in no orbital, as between the atoms. Most metals' empty p shells aren't projected on, so their neighbours' counts and shares take in part of that weight.", "The d shell of Y is wide enough to take in part of the neighbours' states, so its weight in the filled states and at the Fermi level can be too high.", "These states are calculated without spin–orbit coupling, which would split Hf 5d.", "The remaining notes are on the crystal's structure and ground state.", "Without a U, r²SCAN can turn an insulating oxide or halide with moments into a metal.", "r²SCAN can give a metal moments that are too large, or that the real one lacks, and can choose the wrong order."], "caution": "The crystal's structure or ground state is in some doubt; see the notes after the results.", "values": {"filled_shells": {"Y 4d": {"electrons_per_atom": 1.2, "centre_eV": -6.42, "lower_mark_eV": -7.3, "upper_mark_eV": -4.9}, "Hf 5d": {"electrons_per_atom": 1.7, "centre_eV": -7.18, "lower_mark_eV": -7.6, "upper_mark_eV": -5.9}, "O 2p": {"electrons_per_atom": 4.9, "centre_eV": -5.95, "lower_mark_eV": -7.2, "upper_mark_eV": -4.9}}, "states_at_the_fermi_level_per_eV_per_atom": 0.11, "mean_states_per_eV_per_atom_in_ranges_from_the_fermi_level": {"−1.5 to 0 eV": 0.017, "−0.3 to 0 eV": 0.083, "0 to 0.3 eV": 0.088, "0 to 1.5 eV": 0.29}, "shares_at_the_fermi_level_percent": {"Y 4d": 61, "O 2p": 14, "Hf 5d": 1, "the rest": 24}, "states_at_the_fermi_level_per_eV_per_atom_of_its_element": {"Y 4d": 0.18, "Hf 5d": 0.061, "O 2p": 0.025}}, "structure": {"cell": {"a": 14.941, "b": 10.574, "c": 10.577, "beta": 134.9}, "sites": [["Y", "2a", 0, 0.0028, 0], ["Y", "2a", 0, 0.5, 0], ["Y", "2b", 0, 0.5612, 0.5], ["Y", "4c", -0.0055, 0.2769, 0.2407], ["Y", "4c", 0.0016, 0.7821, 0.7501], ["Y", "4c", 0.2187, 0.0311, 0.4709], ["Y", "4c", 0.221, 0.5325, 0.9678], ["Y", "4c", 0.252, 0.7785, 0.7232], ["Y", "4c", 0.2497, 0.7807, 0.2205], ["Hf", "2b", 0, 0.0635, 0.5], ["O", "4c", 0.0911, 0.9183, 0.4909], ["O", "4c", 0.1019, 0.15, 0.2154], ["O", "4c", 0.1011, 0.4086, 0.7104], ["O", "4c", 0.0999, 0.6527, 0.9899], ["O", "4c", 0.1236, 0.1286, 0.7609], ["O", "4c", 0.1305, 0.6417, 0.4778], ["O", "4c", 0.129, 0.9186, 0.979], ["O", "4c", 0.1297, 0.4194, 0.2799], ["O", "4c", 0.1314, 0.1767, 0.5167], ["O", "4c", 0.1425, 0.3838, 0.0208], ["O", "4c", 0.1363, 0.6821, 0.7555], ["O", "4c", 0.1437, 0.8784, 0.268]], "relaxed_in": "r²SCAN", "starting_structure": "a guess, made by putting other elements into another crystal's structure, and relaxing or resizing it with learned potentials"}, "ground_state": {"method": "r²SCAN", "program": "our DFT code", "energy_above_hull_meV_per_atom": 27, "magnetic_order": "ferromagnetic", "kind_of_order_is_decided_in_this_method": false}, "notes_on_the_results": {"notes": ["Within 1.5 eV of the Fermi level the density of states, per eV and atom and averaged over about 0.1 eV, is highest (0.61) at +1.40 eV. Unaveraged, it is under 0.002, as in a gap or a very light band, from about −4.53 to −0.33 eV.", "The remaining notes are on the crystal's structure and ground state.", "The magnetic order is undecided, since no order with opposed spins was tried."]}, "run_times": {"this_property": ["Our DFT code, r²SCAN single point with density of states (40 atoms, 5×5×5 k-mesh, 9×9×9 k-mesh for the density of states, spin-polarised): 17 min on 16 vCPUs (AMD EPYC)."]}}